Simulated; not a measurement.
{"formula": "Ag2Mo2O5(SeO3)2", "space_group": "C2/c", "property": "effective masses", "method": {"name": "r²SCAN without spin–orbit coupling or phonons, as the bare bands' conductivity masses, averaged over each edge's carriers at 300 K", "program": "The DFT code and BoltzTraP2 26.3.1"}, "notes": ["A carrier's mass is the harmonic mean over directions.", "The distance to the next band is the least at one k-point, among the states within 0.1 eV of the edge.", "Coordinates of k are in the reciprocal axes of the conventional cell.", "The remaining notes are on the crystal's structure and ground state.", "r²SCAN puts Cu's and Ag's filled d levels too high, so such a compound's gap is typically 0.8 to 1.5 eV too narrow, and can close."], "caution": "Some of these results are doubtful; see the notes after them.", "values": {"electron_mass_mₑ": 9.1, "electron_masses_by_direction_mₑ": {"along a": 5.1, "normal to the ab plane": 12, "along b": 19}, "electron_density_of_states_mass_mₑ": 10, "effective_density_of_conduction_states_at_300_K_per_cm3": 7.9e+20, "conduction_bottom_at": "Γ", "distance_to_the_next_conduction_band_eV": 0.0, "hole_mass_mₑ": 6.5, "hole_masses_by_direction_mₑ": {"normal to the ab plane": 3.3, "along b": 11, "along a": 16}, "hole_density_of_states_mass_mₑ": 12, "effective_density_of_valence_states_at_300_K_per_cm3": 1e+21, "valence_top_at": "zone-boundary point k = (1, 0, 0)", "distance_to_the_next_valence_band_eV": 0.0}, "structure": {"cell": {"a": 16.658, "b": 6.52, "c": 9.452, "beta": 115.01}, "sites": [["Ag", "4c", 0.25, 0.25, 0], ["Ag", "4e", 0, 0.7192, 0.25], ["Mo", "8f", 0.102, 0.2173, 0.2252], ["Se", "8f", 0.167, 0.2543, 0.6102], ["O", "4e", 0, 0.1255, 0.25], ["O", "8f", 0.0575, 0.2638, 0.0289], ["O", "8f", 0.1095, 0.4586, 0.3066], ["O", "8f", 0.1224, 0.1036, 0.7059], ["O", "8f", 0.1776, 0.0984, 0.4758], ["O", "8f", 0.227, 0.2384, 0.2369]], "relaxed_in": "r²SCAN", "starting_structure": "a guess, made by putting other elements into another crystal's structure, and relaxing or resizing it with learned potentials"}, "ground_state": {"method": "r²SCAN", "program": "dft", "energy_above_hull_meV_per_atom": 0, "magnetic_order": "none"}, "notes_on_the_results": {"notes": ["HSE06 puts the conduction bottom near k = (0.03, 0.03, −0.16), so the electrons' masses may differ from these.", "HSE06 puts the valence top near k = (0.03, 0.03, −0.16), so the holes' masses may differ from these.", "A check of the slopes at some points suggests that the interpolation makes the holes about 9% too heavy."], "on_the_method": {"known_error": "We have no test on bands as narrow as its electrons' and holes', whose masses depend strongly on the functional, and whose real carriers often hop as small polarons."}}, "run_times": {"this_property": ["r²SCAN single point with band energies, 5 runs (34 atoms, 24 k-points): from 17 s (bands at 40 k-points) to 1.7 min (bands at 320 k-points) on 16 vCPUs (AMD EPYC), summing to 5.9 min.", "r²SCAN single point with band energies (34 atoms, 24 k-points, bands at 1 k-point): 25 s on 4 vCPUs (AMD EPYC).", "BoltzTraP2, band interpolation and Boltzmann transport (34 atoms, 13 bands, 554 irreducible k-points): 7 s on 4 vCPUs (AMD EPYC).", "Together these used 97 vCPU-minutes."]}}